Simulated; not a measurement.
{"film": "amorphous In–Ga–Zn oxide (In:Ga:Zn = 1:4:1)", "defect": "a doubly ionised oxygen vacancy", "series": "Oxygen vacancies in whole cells of amorphous In–Ga–Zn oxides, from film to film", "method": "Plane-wave PAW DFT in our DFT code, at the one k-point (¼, ¼, ¼) and at the film's own fixed lattice. r²SCAN found the structures, with the middle of a smooth cutoff at 330 eV in the searches and then at 540 eV. HSE06, DD-PBE0 and HISS are single points at those structures, at 510 eV. DD-PBE0 has 1/ε∞ = 0.294 of exact exchange, by the film's calculated ε∞, and HISS is a double range-separated hybrid. An even number of electrons was relaxed without spin, and then tested for a lower magnetic state in r²SCAN, but not in the hybrids. \"HSE06, relaxed\" has each structure converged again in HSE06. The search alone was at the k-point (½, ½, ½). A site is named by the metals about its O in the perfect film. A vacancy's site is the O's place that is left over when all O are matched to those by the least movement. The vacancy was relaxed at every O, and again with each near O halfway into it. Further starts came from a learned potential, which relaxed nine hard shakes at every O, and annealed the 16 lowest sites for 16 ps at up to 900 K. The neutral vacancy was relaxed at every O and about the lowest ionised forms, with metals drawn together, but had no anneal of its own, which may raise the level. A neutral form counts only if it keeps its electrons, though one that gives them to the conduction band may lie lower. A minimum or a hop wasn't kept if its atoms that move over 0.5 Å (16 or more, for a neutral form) form a chain across the cell, and so join their own images. A glass can relax for good when it's disturbed. So at low or limiting minima the defect was undone and the film relaxed, and any gain of over 0.05 eV was added back there, and at each minimum that is nearer to that film than to the first. That test can miss a gain, so a low site may still owe some of its depth to one. It can also find a gain that a form hadn't taken, which puts that form too high. A vacancy's O was put back in its own place and in other holes, 24 of them for the lowest sites. Hops between those minima were then tried in rounds, the likeliest to carry the flow first, by nudged elastic bands, and each saddle was converged and relaxed down both sides. It gets the lesser of their gains, and lies no lower than either. A converged elastic band also joins its own ends, at its top, and a low one that failed to was run longer, with twice the images. A band can step over a narrow saddle or a gain, or pass through a minimum or a hop that spans the cell, and so may join its ends too low. A minimum's chain across the cell was counted from the first film. But once the search had ended, up to two refused minima of charge +2 were tested further, if they lay over 0.05 eV under the lowest and had no chain as counted from a film that had relaxed for good. Each was kept if it stayed that low after more tests for a gain, and also after allowing for its change against plain vacancies in a cell four times as large. A gain that those tests found was also added back at any kept minimum that is nearer to its film than to every earlier one. The long-range barrier is the top of the lowest way that was found from a site to its own periodic image, over the cell's lowest site, without the zero-point energy. The diffusivity D is that of one defect in equilibrium on the whole periodic network, as the mean of three axes. The search aims at the lowest way in any direction, so D is often that of one channel, which repeats from cell to cell. Rates are from harmonic transition-state theory with quantum modes and no thermal expansion, times Skodje and Truhlar's tunnelling factor for a parabolic barrier. A prefactor is one saddle's rate divided by exp(−barrier/kT), so it includes the zero-point energy, which the barrier leaves out. Every method's rate has r²SCAN's prefactor, in which any other mode within 15 cm⁻¹ of zero counts as 15. The modes are the whole cell's, at the search's settings. A site's share of the time includes its vibrations' free energy, and a rate from the lowest site counts only for that site's share. Only the sites and saddles that matter most were converged at 540 eV, and have their own hybrids and modes. The rest keep the search's energies, moved as those moved on average, though a hybrid can reorder them by a few tenths of an eV. A linear fit of ours, of the hybrids' energies to interatomic distances, then picked any further minima of charge +2 that a hybrid might put under the lowest, and up to three of those were converged too. One was passed over if it lay in another relaxed film, or if its own or a neighbour's undoing showed a gain in r²SCAN, or by that fit one of over half its depth in a hybrid. No value is the fit's. It also picked saddles to converge, where their assumed heights made a hybrid's way across seem too low or too high. A step's free energy is never taken as lower than that of either end. Where unconverged minima more than halved D in that way, the weightiest were converged too. A missed hop would make D too low, and a missed deeper site too high. A real film also has rarer and deeper sites than one cell, and other defects that trap, so fewer defects should move more slowly there. A formation energy has the Fermi level at the same method's conduction edge, with the atoms at rest, counts O from ½O₂ and H from ½H₂, and has Kumagai and Oba's correction for a charge's images, as the mean over the cell's converged structures at that charge. The level is the Fermi level at which the lowest forms that were found at the two charges tie, wherever they lie in the cell. It's counted from that edge, so one in the gap is negative. D is the vacancy's, as the net flow of O that it carries, and not a tracer's. D at the edge is for the Fermi level at the conduction edge, if the ionised vacancy freely becomes the cell's lowest neutral one, which is assumed not to move. That one's hops would raise it, and a lower neutral form would lower it. It leaves out the charge +1, and the change in vibrations between those two. In, Ga and Zn count as bonded to O within 2.65, 2.35 and 2.5 Å, and to H within 2.45, 2.2 and 2.25. A bond to O is broken or made if it passes that by 0.15 Å on both sides.", "film's_making": "The film is modelled by 8 cubic, periodic and stoichiometric cells of 174 atoms, with no surface and no hydrogen of their own. A learned potential cooled each from a melt, at 10 K/ps from 1,900 to 700 K, at no pressure. r²SCAN relaxed the cells to zero pressure, though a cube keeps a shear stress of about 1 GPa, and aged them: it put a vacancy (neutral, and +2) or a proton at each O, or a hydride beside each metal atom, relaxed, undid that and relaxed again, and kept any form that was over 0.04 eV lower with no O–O or metal–metal bond. A wider search can still find lower ones. A sputtered or ALD film isn't made so, and its structure may differ.", "known_errors": "An ionised vacancy's change fills much of so small a cell, so one cell's figures are rough. In six cells of different compositions, r²SCAN's search went on with more starts at every O, about 65% more hops and a longer anneal at 1,000 K. That found a lower way across in three, by 0.10 to 0.32 eV, and moved the barrier by 0.13 eV (root mean square; 9%) and D at 300 °C by 0.9 of a decade. In 12 cells the lowest site and the two weightiest saddles were converged again in a cell eight times as large, in r²SCAN at the lower cutoff and with no new search. The heights of 19 saddles moved by 0.27 eV (root mean square; 19% of the mean barrier), and by up to 0.8, while 5 didn't converge. None of those cells was of lowered density. A minimum that is nearer to several relaxed films than to the first takes the greatest of their gains, which may be too much. At the search's own sites every method takes r²SCAN's gain, which the lowest has in about a third of the cells. Some of a site's depth in a hybrid may be a gain of the film's that r²SCAN lacks. The remaining tests were of single hops in such films. At the full cutoff and with opposite finite differences, 12 hops' r²SCAN prefactors moved by 0.08 of a decade (root mean square; 20%), but the harmonic approximation itself wasn't tested. At the same structures, 31 r²SCAN barriers differed in VASP by 0.05 eV (root mean square; 6%). Against the RPA at the same structures, 36 barriers of defects with H were on average 12% lower in r²SCAN, and 7 to 8% in HSE06 and DD-PBE0, while HISS's scattered by 12%. For 24 of bare vacancies, the root mean square difference was 5% in HSE06 and DD-PBE0, 10% in r²SCAN and 14% in HISS.", "lab_check": "We found no measured barrier or rate that is known to be this defect's, so these values are unchecked. Models of films' anneals and transistors' drift that were built on like calculations have missed their tests against measurements.", "cell": {"name": "cell 7", "atoms": "In12 Ga48 Zn12 O102", "side_Å": 12.89, "film's_density_g/cm³": 5.53, "defects_per_cm³": "5e+20"}, "search": "798 relaxations and 630 tried hops gave 656 minima and 378 saddles that were kept. Of those, 7 sites and 4 tops were converged at 540 eV and kept, which in r²SCAN at 300 °C have 96% of the defect's time and 97% of the resistance. The main ones are given.", "lowest_sites": [{"site": "O 72 (InGaZn)", "film's_change": {"furthest_move": "Zn by 1.95 Å", "move_over_0.5_Å": "2 Zn, 3 Ga, 7 O and 1 In", "bonds_broken": "1 In–O, 3 Ga–O and 3 Zn–O", "bonds_made": "2 In–O, 4 Ga–O and 5 Zn–O"}, "over_the_lowest_eV": {"r²SCAN": 0.0, "HSE06": 0.0, "DD-PBE0": 0.0, "HISS": 0.05, "HSE06, relaxed": 0.0}, "share_of_the_defect's_time_in_r²SCAN": {"100 °C": "53%", "400 °C": "13%"}}, {"site": "O 72 (InGaZn)", "film's_change": {"furthest_move": "Zn by 1.92 Å", "move_over_0.5_Å": "2 Zn, 4 Ga, 1 In and 5 O", "bonds_broken": "1 In–O, 3 Ga–O and 2 Zn–O", "bonds_made": "1 In–O, 5 Ga–O and 5 Zn–O"}, "over_the_lowest_eV": {"r²SCAN": 0.11, "HSE06": 0.1, "DD-PBE0": 0.1, "HISS": 0.17, "HSE06, relaxed": 0.07}, "share_of_the_defect's_time_in_r²SCAN": {"100 °C": "33%", "400 °C": "39%"}}, {"site": "O 121 (Ga2Zn)", "film's_change": {"furthest_move": "Zn by 1.78 Å", "move_over_0.5_Å": "1 Zn, 2 Ga, 1 O and 1 In", "bonds_broken": "1 In–O, 2 Ga–O and 2 Zn–O", "bonds_made": "1 In–O, 2 Ga–O and 3 Zn–O"}, "over_the_lowest_eV": {"r²SCAN": 0.13, "HSE06": 0.06, "DD-PBE0": 0.03, "HISS": 0.0, "HSE06, relaxed": 0.05}, "share_of_the_defect's_time_in_r²SCAN": {"100 °C": "4%", "400 °C": "9%"}}], "lowest_way_across_in_r²SCAN": {"steps": 10, "sites": "O 157 (InGa2Zn), O 152 (InGa3), O 138 (Ga3), O 172 (Ga4), O 145 (InGa2), O 157 (InGa2Zn)"}, "limiting_steps": [{"step": "O moves into the vacancy", "top": "a saddle", "sites": ["InGa2", "InGa2Zn"], "O_moves_Å": 1.68, "film's_change": {"furthest_move": "O by 1.68 Å", "move_over_0.5_Å": "3 O, 1 Zn and 1 Ga", "bonds_broken": "2 Ga–O and 1 Zn–O", "bonds_made": "2 Ga–O and 1 Zn–O"}, "moving_O's_metals": "Ga at 1.78 Å (4 O), In at 2.08 Å (6 O)", "atoms_within_3.5_Å_of_the_moving_O_xyz": "O 0.00 0.00 0.00; Ga -0.24 1.77 -0.10; In 0.44 -0.79 1.87; O 2.44 -0.02 1.07; Ga 2.53 -0.67 -0.81; O 0.19 -2.69 0.91; O -1.80 2.06 0.89; Ga -2.72 0.44 0.85; Ga 0.19 -2.73 -0.93; O -1.93 -0.88 1.99; O 1.41 -1.65 -1.96; O -0.53 2.31 -1.82; O 1.19 2.73 0.61; O -1.28 -0.20 -2.86; O -1.67 -2.53 -0.98; O -3.25 0.31 -0.93; Ga -2.11 1.42 -2.40", "imaginary_wavenumber_cm⁻¹": 113, "over_the_lowest_site_eV": {"r²SCAN": 1.62, "HSE06": 1.65, "DD-PBE0": 1.67, "HISS": 1.74, "HSE06, relaxed": 1.65}, "prefactor_from_r²SCAN's_lowest_site_THz": {"100 °C": 7.6, "200 °C": 7.7, "300 °C": 7.8, "400 °C": 7.8}, "share_of_the_network's_resistance_in_r²SCAN": {"100 °C": "91%", "400 °C": "57%"}, "sets_the_barrier_in": ["r²SCAN", "HSE06", "DD-PBE0", "HISS", "HSE06, relaxed"]}, {"step": "the film rearranges about the defect", "top": "a saddle", "sites": ["InGa2Zn"], "O_moves_Å": 1.44, "film's_change": {"furthest_move": "O by 1.44 Å", "move_over_0.5_Å": "4 O and 1 Ga", "bonds_broken": "2 Ga–O", "bonds_made": "3 Ga–O and 1 Zn–O"}, "moving_O's_metals": "Ga at 1.91 Å (5 O), In at 2.09 Å (6 O), Ga at 2.26 Å (5 O), Ga at 2.27 Å (5 O)", "atoms_within_3.5_Å_of_the_moving_O_xyz": "O 0.00 0.00 0.00; Ga -0.07 -1.86 -0.41; In 0.23 1.97 0.65; Ga -1.18 -0.39 1.89; Ga 1.92 0.12 -1.20; O 1.77 -1.69 -0.84; O -1.73 -1.83 0.65; O 1.83 2.06 -0.65; O -0.77 1.46 2.41; O 1.91 1.10 2.09; O -0.73 -2.04 -2.20; O 0.02 -1.37 2.88; O -1.36 2.87 -0.36; O -0.67 0.47 -3.29; Zn -2.12 -0.65 -2.66; O 0.59 -3.34 0.80", "imaginary_wavenumber_cm⁻¹": 206, "over_the_lowest_site_eV": {"r²SCAN": 1.77, "HSE06": 1.82, "DD-PBE0": 1.85, "HISS": 1.96, "HSE06, relaxed": 1.83}, "prefactor_from_r²SCAN's_lowest_site_THz": {"100 °C": 43.0, "200 °C": 40.0, "300 °C": 39.0, "400 °C": 38.0}, "share_of_the_network's_resistance_in_r²SCAN": {"100 °C": "5%", "400 °C": "24%"}}, {"step": "O moves into the vacancy", "top": "a saddle", "sites": ["InGa2", "Ga3"], "O_moves_Å": 1.58, "film's_change": {"furthest_move": "O by 1.58 Å", "move_over_0.5_Å": "3 O and 1 Ga", "bonds_broken": "1 In–O and 1 Ga–O", "bonds_made": "2 Ga–O"}, "moving_O's_metals": "Ga at 1.78 Å (4 O), In at 2.04 Å (6 O)", "atoms_within_3.5_Å_of_the_moving_O_xyz": "O 0.00 0.00 0.00; Ga -0.22 1.75 -0.17; In 0.59 -0.86 1.75; O 1.41 -2.22 0.26; Ga -2.64 0.34 0.74; O -1.82 2.00 0.78; O -1.91 -1.07 1.83; O -0.50 2.16 -1.93; O 1.25 2.62 0.56; Ga 2.53 -1.21 -1.04; Ga 0.38 -2.94 -1.09; O -1.44 -2.67 -0.88; O -1.21 -0.39 -2.96; O 2.65 0.02 1.90; O 1.38 -1.89 -2.36; O -3.18 0.12 -1.03; Ga -2.07 1.22 -2.48; O 0.25 0.42 3.45", "imaginary_wavenumber_cm⁻¹": 126, "over_the_lowest_site_eV": {"r²SCAN": 1.75, "HSE06": 1.75, "DD-PBE0": 1.79, "HISS": 1.87, "HSE06, relaxed": 1.75}, "prefactor_from_r²SCAN's_lowest_site_THz": {"100 °C": 14.0, "200 °C": 14.0, "300 °C": 14.0, "400 °C": 14.0}, "share_of_the_network's_resistance_in_r²SCAN": {"100 °C": "3%", "400 °C": "11%"}}], "long-range_barrier_eV": {"r²SCAN": 1.62, "HSE06": 1.65, "DD-PBE0": 1.67, "HISS": 1.74, "HSE06, relaxed": 1.65}, "its_range_across_methods": {"eV": 0.12, "percent_of_their_mean": 7}, "that_barrier_plus_the_lowest_site's_formation_energy_eV": {"r²SCAN": 4.31, "HSE06": 4.61, "DD-PBE0": 5.64, "HISS": 5.69, "HSE06, relaxed": 4.66}, "plainly_relaxed_vacancies_over_the_lowest_site_in_r²SCAN_eV": {"least": 0.16, "median": 1.7}, "level_(+2/0)_between_the_lowest_forms,_from_the_conduction_edge_eV": {"r²SCAN": 0.15, "HSE06": -0.06, "DD-PBE0": -0.52, "HISS": -0.38, "HSE06, relaxed": -0.09}, "diffusivity": {"100 °C": {"log10_of_D_in_cm²/s": {"r²SCAN": -23.5, "HSE06": -24.1, "DD-PBE0": -24.6, "HISS": -25.6, "HSE06, relaxed": -24.2}, "range_in_decades": 2.1, "log10_of_D_at_the_edge": {"r²SCAN": -23.5, "HSE06": -25.4, "DD-PBE0": -38.1, "HISS": -35.7, "HSE06, relaxed": -26.1}}, "200 °C": {"log10_of_D_in_cm²/s": {"r²SCAN": -19.1, "HSE06": -19.6, "DD-PBE0": -19.9, "HISS": -20.7, "HSE06, relaxed": -19.7}, "range_in_decades": 1.7, "log10_of_D_at_the_edge": {"r²SCAN": -19.1, "HSE06": -20.3, "DD-PBE0": -30.3, "HISS": -28.7, "HSE06, relaxed": -20.9}}, "300 °C": {"log10_of_D_in_cm²/s": {"r²SCAN": -16.2, "HSE06": -16.6, "DD-PBE0": -16.9, "HISS": -17.6, "HSE06, relaxed": -16.7}, "range_in_decades": 1.3, "log10_of_D_at_the_edge": {"r²SCAN": -16.2}}, "400 °C": {"log10_of_D_in_cm²/s": {"r²SCAN": -14.2, "HSE06": -14.6, "DD-PBE0": -14.8, "HISS": -15.3, "HSE06, relaxed": -14.7}, "range_in_decades": 1.1, "log10_of_D_at_the_edge": {"r²SCAN": -14.2, "HSE06": -14.8, "DD-PBE0": -21.6, "HISS": -20.8, "HSE06, relaxed": -15.1}}}, "Arrhenius_fit_of_D": {"activation_energy_eV": {"r²SCAN": 1.55, "HSE06": 1.58, "DD-PBE0": 1.62, "HISS": 1.7, "HSE06, relaxed": 1.59}, "log10_of_D0_in_cm²/s": {"r²SCAN": -2.6, "HSE06": -2.7, "DD-PBE0": -2.7, "HISS": -2.6, "HSE06, relaxed": -2.7}}, "notes": ["The defect was undone at 39 minima of charge +2, and gains of up to 0.77 eV were added back at 21 of all 656."], "run_times": ["rough r²SCAN relaxations of a search, in our DFT code (174 atoms): 32 s on 8 vCPUs (AMD EPYC).", "rough r²SCAN searches for saddles, from guesses or nudged elastic bands, with their descents, in our DFT code, 210 runs (173 atoms): 30 to 140 s each on one H200.", "rough r²SCAN relaxations of a search, in our DFT code, 188 runs (174 atoms): 8 to 39 s each on one H200.", "r²SCAN relaxation and single point, in our DFT code, 7 runs (173 atoms): 11 to 17 s each on one H200.", "single points in HSE06, DD-PBE0, HISS, with the search for lower states, in our DFT code, 11 runs (173 atoms): 36 to 46 s each on one H200.", "HSE06 relaxation and single point, in our DFT code, 7 runs (173 atoms): 19 to 27 s each on one H200.", "the whole cell's rough r²SCAN force constants, by finite differences, in our DFT code, 11 runs (173 atoms): 113 to 128 s each on one H200.", "r²SCAN saddle search and single point, in our DFT code, 4 runs (173 atoms): 12 to 15 s each on one H200.", "HSE06 saddle search and single point, in our DFT code, 4 runs (173 atoms): 26 to 27 s each on one H200.", "the molecule O₂ in each method, in our DFT code (2 atoms): 68 s on one H200."]}